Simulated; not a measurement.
{"series": "Ideal strengths of layered hexagonal BN", "what_changes": "the load", "about": "These values are gathered from the members' own records, and the series may have further members that aren't given here. A pair of members is compared in the methods that have both. The methods disagree on it if two put it in opposite orders, each by more than any stated margin, and it's otherwise too close to tell if one is within that margin. Signs are counted likewise. A percentage is null where the mean size is within the margin. Agreement between methods doesn't show that they're right.", "quantities": [{"quantity": "the peak stress, in GPa", "methods_and_checks": [{"for": ["tension along [0 0 0 1]", "tension along [1 0 -1 0]", "tension along [2 -1 -1 0]"], "about": "The ideal strength is the first peak of the true stress against the engineering strain, along a path that keeps the cell's periodicity and the symmetry that the load leaves. It is an upper bound for a crystal with no defects, and real ones usually fail far below it. Each functional followed its own path in VASP 6.6.1 (a patched build), but any value of HSE06's is an estimate from a single point. On the cases calculated so far, the main method missed its check against published measurements, most of them taken from abstracts or at second hand: the limit in tension should be at least the strength of the best whiskers, nanowires and sheets, and was 2.4 times that at the median of 31 axes. But it was over 10% below in 5, mostly fcc metals along [1 1 0], whose measurements are themselves doubtful. Over all, the order was right in 84% of the pairs whose measurements differ by over 30%. "}, {"for": ["shear on (0 0 0 1) along [1 -1 0 0]", "shear on (0 0 0 1) along [2 -1 -1 0]", "shear on (1 0 -1 0) along [-1 2 -1 0]"], "about": "The ideal strength is the first peak of the true stress against the engineering strain, along a path that keeps the cell's periodicity and the symmetry that the load leaves. It is an upper bound for a crystal with no defects, and real ones usually fail far below it. Each functional followed its own path in VASP 6.6.1 (a patched build), but any value of HSE06's is an estimate from a single point. On the cases calculated so far, the main method missed its check against published measurements, most of them taken from abstracts or at second hand: a crystal's lowest limit in shear differed from the stress at an indenter's first pop-in by 38% (1.9 GPa) at the median of 22 crystals, and was the higher in 12, and the order was right in 83% of the pairs whose measurements differ by over 30%. "}], "members": [{"member": "tension along [0 0 0 1]", "r2SCAN+rVV10": 2.2, "rev-vdW-DF2": 2.07, "optB88-vdW": 2.26}, {"member": "tension along [1 0 -1 0]", "r2SCAN+rVV10": 90.7, "rev-vdW-DF2": 87.0, "optB88-vdW": 85.0, "HSE06": 94.9}, {"member": "tension along [2 -1 -1 0]", "note": "In r²SCAN+rVV10 the path becomes unstable at very roughly 22.8% strain and 108.9 GPa, which is 93% of its highest stress, by a long elastic wave that runs along about (0, -1, 0) in x, y and z and moves the atoms along (0, 0, -1). The tests place it only between 108.6 and 111.5 GPa. Beyond that the crystal would leave this path. It may fail there, or turn into a less symmetric form that carries more, which wasn't followed.", "r2SCAN+rVV10": 116.8, "rev-vdW-DF2": 112.1, "optB88-vdW": 107.5, "HSE06": 124.4}, {"member": "shear on (0 0 0 1) along [1 -1 0 0]", "r2SCAN+rVV10": 0.36, "rev-vdW-DF2": 0.32, "optB88-vdW": 0.32}, {"member": "shear on (0 0 0 1) along [2 -1 -1 0]", "r2SCAN+rVV10": 0.41, "rev-vdW-DF2": 0.36, "optB88-vdW": 0.36}, {"member": "shear on (1 0 -1 0) along [-1 2 -1 0]", "note": "In r²SCAN+rVV10 the path becomes unstable at about 1.62% strain and 5.89 GPa, which is 6% of its highest stress, by a long elastic wave that runs along about (-0.7, 0, 0.7) in x, y and z and moves the atoms along (0, -1, 0). Beyond that the crystal would leave this path. It may fail there, or turn into a less symmetric form that carries more, which wasn't followed.", "r2SCAN+rVV10": 95.6, "rev-vdW-DF2": 90.4, "optB88-vdW": 89.2, "HSE06": 98.2}], "agreement": {"margin": 0.2, "all methods": {"on_each_member's_sign": {"agree": 6, "disagree": 0}, "on_each_pair's_order": {"agree": 14, "disagree": 0, "too_close_to_tell": 1}}, "rev-vdW-DF2 against r2SCAN+rVV10": {"on_each_member's_sign": {"agree": 6, "disagree": 0}, "on_each_pair's_order": {"agree": 14, "disagree": 0, "too_close_to_tell": 1}, "mean_difference": -2.3, "mean_absolute_difference_as_percent_of_the_mean_size": 4.5, "mean_absolute_difference_in_changes_between_members_as_percent_of_their_mean_size": 4.5}, "optB88-vdW against r2SCAN+rVV10": {"on_each_member's_sign": {"agree": 6, "disagree": 0}, "on_each_pair's_order": {"agree": 14, "disagree": 0, "too_close_to_tell": 1}, "mean_difference": -3.57, "mean_absolute_difference_as_percent_of_the_mean_size": 7.0, "mean_absolute_difference_in_changes_between_members_as_percent_of_their_mean_size": 7.5}, "HSE06 against r2SCAN+rVV10": {"on_each_member's_sign": {"agree": 3, "disagree": 0}, "on_each_pair's_order": {"agree": 3, "disagree": 0}, "mean_difference": 4.8, "mean_absolute_difference_as_percent_of_the_mean_size": 4.8, "mean_absolute_difference_in_changes_between_members_as_percent_of_their_mean_size": 19.2}}}, {"quantity": "the strain at the peak, in per cent", "methods_and_checks": [{"for": ["tension along [0 0 0 1]", "tension along [1 0 -1 0]", "tension along [2 -1 -1 0]"], "about": "The ideal strength is the first peak of the true stress against the engineering strain, along a path that keeps the cell's periodicity and the symmetry that the load leaves. It is an upper bound for a crystal with no defects, and real ones usually fail far below it. Each functional followed its own path in VASP 6.6.1 (a patched build), but any value of HSE06's is an estimate from a single point. On the cases calculated so far, the main method missed its check against published measurements, most of them taken from abstracts or at second hand: the limit in tension should be at least the strength of the best whiskers, nanowires and sheets, and was 2.4 times that at the median of 31 axes. But it was over 10% below in 5, mostly fcc metals along [1 1 0], whose measurements are themselves doubtful. Over all, the order was right in 84% of the pairs whose measurements differ by over 30%. "}, {"for": ["shear on (0 0 0 1) along [1 -1 0 0]", "shear on (0 0 0 1) along [2 -1 -1 0]", "shear on (1 0 -1 0) along [-1 2 -1 0]"], "about": "The ideal strength is the first peak of the true stress against the engineering strain, along a path that keeps the cell's periodicity and the symmetry that the load leaves. It is an upper bound for a crystal with no defects, and real ones usually fail far below it. Each functional followed its own path in VASP 6.6.1 (a patched build), but any value of HSE06's is an estimate from a single point. On the cases calculated so far, the main method missed its check against published measurements, most of them taken from abstracts or at second hand: a crystal's lowest limit in shear differed from the stress at an indenter's first pop-in by 38% (1.9 GPa) at the median of 22 crystals, and was the higher in 12, and the order was right in 83% of the pairs whose measurements differ by over 30%. "}], "members": [{"member": "tension along [0 0 0 1]", "r2SCAN+rVV10": 15.0, "rev-vdW-DF2": 17.5, "optB88-vdW": 17.5}, {"member": "tension along [1 0 -1 0]", "r2SCAN+rVV10": 17.5, "rev-vdW-DF2": 17.5, "optB88-vdW": 17.5}, {"member": "tension along [2 -1 -1 0]", "note": "In r²SCAN+rVV10 the path becomes unstable at very roughly 22.8% strain and 108.9 GPa, which is 93% of its highest stress, by a long elastic wave that runs along about (0, -1, 0) in x, y and z and moves the atoms along (0, 0, -1). The tests place it only between 108.6 and 111.5 GPa. Beyond that the crystal would leave this path. It may fail there, or turn into a less symmetric form that carries more, which wasn't followed.", "r2SCAN+rVV10": 37.5, "rev-vdW-DF2": 35.0, "optB88-vdW": 35.0}, {"member": "shear on (0 0 0 1) along [1 -1 0 0]", "r2SCAN+rVV10": 8.8, "rev-vdW-DF2": 8.8, "optB88-vdW": 8.8}, {"member": "shear on (0 0 0 1) along [2 -1 -1 0]", "r2SCAN+rVV10": 10.5, "rev-vdW-DF2": 10.5, "optB88-vdW": 11.5}, {"member": "shear on (1 0 -1 0) along [-1 2 -1 0]", "note": "In r²SCAN+rVV10 the path becomes unstable at about 1.62% strain and 5.89 GPa, which is 6% of its highest stress, by a long elastic wave that runs along about (-0.7, 0, 0.7) in x, y and z and moves the atoms along (0, -1, 0). Beyond that the crystal would leave this path. It may fail there, or turn into a less symmetric form that carries more, which wasn't followed.", "r2SCAN+rVV10": 38.5, "rev-vdW-DF2": 38.5, "optB88-vdW": 38.5}], "agreement": {"margin": 2.0, "all methods": {"on_each_member's_sign": {"agree": 6, "disagree": 0}, "on_each_pair's_order": {"agree": 12, "disagree": 0, "too_close_to_tell": 3}}, "rev-vdW-DF2 against r2SCAN+rVV10": {"on_each_member's_sign": {"agree": 6, "disagree": 0}, "on_each_pair's_order": {"agree": 12, "disagree": 0, "too_close_to_tell": 3}, "mean_difference": 0.0, "mean_absolute_difference_as_percent_of_the_mean_size": 3.9, "mean_absolute_difference_in_changes_between_members_as_percent_of_their_mean_size": 10.8}, "optB88-vdW against r2SCAN+rVV10": {"on_each_member's_sign": {"agree": 6, "disagree": 0}, "on_each_pair's_order": {"agree": 12, "disagree": 0, "too_close_to_tell": 3}, "mean_difference": 0.167, "mean_absolute_difference_as_percent_of_the_mean_size": 4.7, "mean_absolute_difference_in_changes_between_members_as_percent_of_their_mean_size": 12.1}}}]}